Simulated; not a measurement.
{"formula": "YZn3N3", "space_group": "P6_3/mmc", "property": "infrared spectrum", "method": {"name": "r²SCAN, from the harmonic vibrations at Γ and the Born charges", "program": "dft", "known_error": "In our tests of r²SCAN on 200 measured infrared and Raman lines of 41 crystals, half of the frequencies were within 1.6% and nine in ten within 7%, soft ones worst, but no intensity was compared with a measurement."}, "notes": ["By symmetry, the optical modes are 2A1g + 2E1g + 4E2g, seen in Raman spectra alone; 4A2u + 4E1u, seen in infrared spectra alone; and 4B1g + 3B2u + 3E2u, seen in neither.", "The lines are at their harmonic, transverse frequencies. Stability away from Γ wasn't calculated. Only some are described one by one, mostly the strongest. Intensities are areas, averaged over directions and for a mole of the formula as it's written. A relative one has the largest as 100, and is null where symmetry forbids the line. Brackets give the direction of the field that is absorbed. Only the main shares of the kinetic energy are given. A line with no motion named may still stretch bonds."], "values": {"infrared_active_lines": 8, "strongest_line_cm-1": 330, "its_intensity_km_per_mol": 4400, "total_intensity_km_per_mol": 7698, "highest_polar_longitudinal_frequency_cm-1": 626, "lines": [{"frequency_cm-1": 56, "symmetry": "E2u", "relative_intensity": null, "raman_active": false, "kinetic_energy": "Y 46%, Zn 44%"}, {"frequency_cm-1": 138, "symmetry": "A2u (∥ c)", "relative_intensity": 3, "raman_active": false, "kinetic_energy": "Zn 82%"}, {"frequency_cm-1": 330, "symmetry": "E1u (⊥ c)", "relative_intensity": 100, "raman_active": false, "kinetic_energy": "N 88%", "motion": "stretches Zn–N"}, {"frequency_cm-1": 353, "symmetry": "A2u (∥ c)", "relative_intensity": 49, "raman_active": false, "kinetic_energy": "N 78%, Y 17%"}, {"frequency_cm-1": 504, "symmetry": "E1u (⊥ c)", "relative_intensity": 20, "raman_active": false, "kinetic_energy": "N 83%, Zn 17%", "motion": "stretches Zn–N"}, {"frequency_cm-1": 602, "symmetry": "A2u (∥ c)", "relative_intensity": 3, "raman_active": false, "kinetic_energy": "N 93%", "motion": "stretches Zn–N"}, {"frequency_cm-1": 627, "symmetry": "B1g", "relative_intensity": null, "raman_active": false, "kinetic_energy": "N 91%", "motion": "stretches Zn–N"}], "all_absorbing_lines_cm-1": [89, 133, 138, 255, 330, 353, 504, 602], "their_relative_intensities": [0, 0, 3, 0, 100, 49, 20, 3]}, "structure": {"cell": {"a": 3.4, "c": 17.219}, "sites": [["Y", "2a", 0, 0, 0], ["Zn", "2c", "1/3", "2/3", 0.25], ["Zn", "4f", "1/3", "2/3", 0.6329], ["N", "2d", "1/3", "2/3", 0.75], ["N", "4f", "1/3", "2/3", 0.0803]], "relaxed_in": "r²SCAN", "starting_structure": "a guess, made by putting other elements into a structure that a learned potential had relaxed, and scaling its cell"}, "ground_state": {"method": "r²SCAN", "program": "dft", "energy_above_hull_meV_per_atom": 0, "magnetic_order": "none"}, "notes_on_the_results": {"notes": ["The Born charges, as means over directions and each element's atoms, are 3.78 for Y, 1.98 for Zn and −3.24 for N.", "The remaining notes are on the crystal's structure and ground state.", "At its size, the gap in r²SCAN is typically 20 to 40% too narrow, by our tests, and can be under half the real one."]}, "run_times": {"this_property": ["r²SCAN DFPT Γ-point phonons, permittivity and Born charges with their ground state (14 atoms, 162 k-points, 1,024-point k-mesh for the field's response in a reduced basis): 7.6 min on 16 vCPUs (AMD EPYC)."]}}